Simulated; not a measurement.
{"series": "Guests at the Σ5 (001) twist boundary of W (bcc)", "what_changes": "the guest", "about": "These values are gathered from the members' own records, and the series may have further members that aren't given here. A pair of members is compared in the methods that have both. The methods disagree on it if two put it in opposite orders, each by more than any stated margin, and it's otherwise too close to tell if one is within that margin. Signs are counted likewise. A percentage is null where the mean size is within the margin. Agreement between methods doesn't show that they're right.", "quantities": [{"quantity": "segregation energy, in eV: the guest's lowest form at the boundary less its lowest in the bulk, so negative where it's bound", "methods_and_checks": ["r²SCAN relaxations, from a learned potential's search, with the other methods as single points on those structures, scaled to their own lattices. They're at 0 K, with one guest in a small periodic cell. In our tests on 14 cases in metals, twice the area moved the lowest segregation energy by 0.04 eV on average (6% of the mean size, and at most 0.20 eV), and the change in the work of separation by 0.05 eV on average (5% of the mean size, and at most 0.39 eV). Harder searches on other potentials found a form over 0.05 eV lower, in the bulk or at the boundary, in none of 40 random cases, and on the faces in 1 of 40. This sort missed its lab check, of segregation energies in metals. Differences between guests' enthalpies in one metal were off by 0.43 eV, or 139% of their measured size. The median of three of our higher-energy boundaries stood for a polycrystal. Ours is the lowest site's energy at 0 K, while a measurement is made hot, and averages over many sites."], "members": [{"member": "B", "r²SCAN": -4.51, "PBEsol": -4.32, "RPBE": -4.06}, {"member": "C", "r²SCAN": -3.87, "PBEsol": -3.7, "RPBE": -3.42}, {"member": "Si", "r²SCAN": -1.63, "PBEsol": -1.41, "RPBE": -1.46}], "agreement": {"margin": 0.05, "all methods": {"on_each_member's_sign": {"agree": 3, "disagree": 0}, "on_each_pair's_order": {"agree": 3, "disagree": 0}}, "PBEsol against r²SCAN": {"on_each_member's_sign": {"agree": 3, "disagree": 0}, "on_each_pair's_order": {"agree": 3, "disagree": 0}, "mean_difference": 0.193, "mean_absolute_difference_as_percent_of_the_mean_size": 5.8, "mean_absolute_difference_in_changes_between_members_as_percent_of_their_mean_size": 1.7}, "RPBE against r²SCAN": {"on_each_member's_sign": {"agree": 3, "disagree": 0}, "on_each_pair's_order": {"agree": 3, "disagree": 0}, "mean_difference": 0.357, "mean_absolute_difference_as_percent_of_the_mean_size": 10.7, "mean_absolute_difference_in_changes_between_members_as_percent_of_their_mean_size": 9.7}}}, {"quantity": "change in the ideal work of separation, in eV for each guest, when the boundary is parted into two free faces, with the guest in its lowest form on or just under either face", "methods_and_checks": ["r²SCAN relaxations, from a learned potential's search, with the other methods as single points on those structures, scaled to their own lattices. They're at 0 K, with one guest in a small periodic cell. In our tests on 14 cases in metals, twice the area moved the lowest segregation energy by 0.04 eV on average (6% of the mean size, and at most 0.20 eV), and the change in the work of separation by 0.05 eV on average (5% of the mean size, and at most 0.39 eV). Harder searches on other potentials found a form over 0.05 eV lower, in the bulk or at the boundary, in none of 40 random cases, and on the faces in 1 of 40. This sort passed its lab check, of the sign of a guest's effect on cohesion in metals. Most of those measurements are loose, and the size of the change is unchecked."], "members": [{"member": "B", "r²SCAN": 0.36, "PBEsol": 0.43, "RPBE": 0.34}, {"member": "C", "r²SCAN": 0.0, "PBEsol": 0.11, "RPBE": -0.06}, {"member": "Si", "r²SCAN": -1.34, "PBEsol": -1.31, "RPBE": -1.25}], "agreement": {"margin": 0.05, "all methods": {"on_each_member's_sign": {"agree": 2, "disagree": 1}, "on_each_pair's_order": {"agree": 3, "disagree": 0}}, "PBEsol against r²SCAN": {"on_each_member's_sign": {"agree": 2, "disagree": 0, "too_close_to_tell": 1}, "on_each_pair's_order": {"agree": 3, "disagree": 0}, "mean_difference": 0.07, "mean_absolute_difference_as_percent_of_the_mean_size": 12.4, "mean_absolute_difference_in_changes_between_members_as_percent_of_their_mean_size": 4.7}, "RPBE against r²SCAN": {"on_each_member's_sign": {"agree": 2, "disagree": 0, "too_close_to_tell": 1}, "on_each_pair's_order": {"agree": 3, "disagree": 0}, "mean_difference": 0.00333, "mean_absolute_difference_as_percent_of_the_mean_size": 10.0, "mean_absolute_difference_in_changes_between_members_as_percent_of_their_mean_size": 8.8}}}]}